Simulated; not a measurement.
{"formula": "ScMnGa4", "space_group": "Pmma", "property": "magnetic ground state among collinear orders", "method": {"name": "r²SCAN", "program": "dft", "known_error": "On metals of V to Ni other than oxides and halides in our tests, it told rightly whether a magnet has a net moment or is an antiferromagnet in 82 of 96, made strong magnets' net moments 14% too large on average, and gave moments to 13 of 22 that have no magnetic order. Its competing phases and elements may have used any of our builds. Put on one zero, their energies agreed within 0.13 meV per atom in nine of ten, but about one magnetic run in fifty ended in another state."}, "notes": ["The moments are spins alone, and a site's is that within a sphere whose radius is about 0.4 of its atom's shortest bond.", "Plain r²SCAN's moments in the antiferromagnetic metals that we tested were about right where the measured ones are large, but 1 to 2 μB too high where those are about 2 μB or less. Plain r²SCAN also gives moments, small or large, to many metals that have no magnetic order."], "caution": "Some of these results are doubtful; see the notes after them.", "values": {"magnetic_order": "antiferromagnetic", "kind_of_order_is_decided_in_this_method": true, "net_moment_μB_per_formula_unit": 0.0, "site_moments_μB": {"Sc": [0.05, -0.05], "Mn": [3.59, -3.59]}, "list_of_orders": [{"order": "the ground state's order (spins opposed in none of the Mn–Mn pairs at 2.87 Å, all at 3.98 Å and all at 8.59 Å)", "energy_meV_per_magnetic_atom": -99}, {"order": "spins opposed in none of the Mn–Mn pairs at 2.87 Å, all at 3.98 Å and none at 8.59 Å", "energy_meV_per_magnetic_atom": -83}, {"order": "spins opposed in half of the Mn–Mn pairs at 2.87 Å, none at 3.98 Å and half at 8.59 Å", "energy_meV_per_magnetic_atom": -72}, {"order": "spins opposed in all of the Mn–Mn pairs at 2.87 Å, none at 3.98 Å and all at 8.59 Å", "energy_meV_per_magnetic_atom": -59}, {"order": "parallel spins", "energy_meV_per_magnetic_atom": 0}]}, "structure": {"cell": {"a": 5.637, "b": 3.977, "c": 8.656}, "sites": [["Sc", "2e", 0.25, 0, 0.1635], ["Mn", "2e", 0.25, 0, 0.5311], ["Ga", "2b", 0, 0.5, 0], ["Ga", "2e", 0.25, 0, 0.8306], ["Ga", "4j", 0.0112, 0.5, 0.3473]], "relaxed_in": "r²SCAN", "starting_structure": "a guess, made by putting other elements into a known structure and scaling its cell"}, "ground_state": {"method": "r²SCAN", "program": "dft", "energy_above_hull_meV_per_atom": 31}, "notes_on_the_results": {"notes": ["By their coarse meshes of k-points, the list's energies can be several meV off.", "The crystal's relaxation began in space group Cmcm with 12 atoms in the primitive cell, and didn't keep that symmetry.", "Spins are parallel out to 2.87 Å, and opposed in all of the Mn–Mn pairs at 3.98 Å and in all at 4.90 Å. The spins form alternating (011) layers, 3.6 Å apart.", "This is the lowest state found from 29 collinear starts. The list's distances and energies, per Mn, are from rougher runs with fewer k-points, on one structure close to the final one. With the two compared states relaxed and with the full k-points, this state lies 82 meV per Mn below parallel spins. The list leaves out further states.", "Parallel spins end 302 meV per Mn lower from a later start than from their first one, which may come from another structure, other moments or another filling of the orbitals."]}}